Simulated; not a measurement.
{"formula": "Ba2Ni3Ga5", "space_group": "Ibam", "property": "plasma frequency and Fermi velocity", "method": {"name": "r²SCAN", "program": "The DFT code and BoltzTraP2 26.3.1", "known_error": "In our tests on 28 metals, its plasma frequencies missed the measured ones by 13% in the median and were mostly too high, most of all in the magnets Fe and FeSn, at 1.7 and 2.6 times the measured."}, "notes": ["BoltzTraP2 interpolated the bands from 13200 irreducible k-points. The sums over the Fermi surface are at 300 K, without spin–orbit coupling. The plasma frequency is Drude's, unscreened. All electrons are taken to have one mean free path λ, which isn't calculated. Correlations that make electrons heavier are left out."], "values": {"plasma_frequency_eV": 2.87, "rms_fermi_velocity_1e5_m_per_s": 3.41, "resistivity_times_mean_free_path_1e-16_ohm_m2": 22.3, "lowest_plasma_frequency_eV": 2.02, "highest_plasma_frequency_eV": 3.56, "resistivity_times_mean_free_path_along_best_axis_1e-16_ohm_m2": 14.6, "resistivity_times_mean_free_path_along_worst_axis_1e-16_ohm_m2": 43.0}, "structure": {"cell": {"a": 11.189, "b": 12.519, "c": 5.792}, "sites": [["Ba", "8j", 0.231, 0.3634, 0], ["Ni", "4a", 0, 0, 0.25], ["Ni", "8j", 0.0846, 0.6363, 0], ["Ga", "4b", 0.5, 0, 0.25], ["Ga", "8g", 0, 0.2242, 0.25], ["Ga", "8j", 0.1321, 0.0952, 0]], "relaxed_in": "r²SCAN", "starting_structure": "a guess, made by putting other elements into a known structure and scaling its cell"}, "ground_state": {"method": "r²SCAN", "program": "dft", "energy_above_hull_meV_per_atom": 154, "magnetic_order": "none"}, "notes_on_the_results": {"notes": ["The plasma frequency is 3.56 eV along c, 2.83 along b and 2.02 along a, with a root mean square of 2.87. On their own k-mesh, these sums have 0.55 states per eV and atom at the Fermi level.", "The resistivity times λ is 14.6 × 10⁻¹⁶ Ω m² along c, 23.2 along b and 43.0 along a, with a harmonic mean of 22.3."]}, "run_times": {"this_property": ["r²SCAN single point with band energies, 35 runs (20 atoms, 144 k-points): from 20 s (bands at 51 k-points) to 4.0 min (bands at 880 k-points) on 16 vCPUs, summing to 80 min.", "BoltzTraP2, band interpolation and Boltzmann transport, 5 runs (20 atoms, 9 bands): from 3 s (51 irreducible k-points) to 21 s (1,976 irreducible k-points) on 4 vCPUs, summing to 34 s.", "BoltzTraP2, band interpolation and Boltzmann transport, 2 runs (20 atoms, 9 bands): 2.0 min (6,141 irreducible k-points) and 10 min (13,200 irreducible k-points) on 32 vCPUs (Intel Xeon).", "Together these used 28 vCPU-hours."]}}